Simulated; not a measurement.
{"property": "nucleation of a metal on a surface: a small cluster, flat against heaped", "metal": "Re", "atoms": 6, "substrate": "θ-TaN(0001), with a full layer of NH in the places of the next N", "series": ["Re clusters on θ-TaN(0001), with a full layer of NH in the places of the next N, by the number of atoms", "Clusters of 6 atoms on θ-TaN(0001), with a full layer of NH in the places of the next N, by the metal", "Clusters of 6 Re atoms, by the substrate"], "slab": "The slab was cut from the bulk crystal, with 7 atomic layers, and Ta outermost on both sides before its top was covered. The lowest 3 are held at the bulk's places. Its cell has 108 atoms. θ-TaN has the structure of WC, and isn't the usual hexagonal phase, ε. Barrier films are mostly cubic or amorphous. The full, ordered layer is an idealised ending.", "method": "Plane-wave PAW DFT, with a dipole correction, a 3×3 k-mesh and 0.15 eV of Gaussian smearing, from which the energies are extrapolated to none. PBEsol (cutoff 510 eV) chose the structures. r²SCAN+rVV10 (510 eV) and RPBE (510 eV) relaxed those again wherever they give a value, with no wider search. All are on r²SCAN+rVV10's lattice. In the DFT code each final energy had a search for lower electronic states with collinear spins, which doesn't try every magnetic order. There is no spin–orbit, zero-point or thermal term, and no vibrations were calculated. The free atom is in each method's lowest state, which needn't be the real atom's.", "search": "The learned potentials PET-MAD-S v1.6.0 and PET-OMat-S v1.0.0 (with D3) and a third one relaxed 610 random, grown and altered starts, some of them as deep as the lone adatom, and any that split or came within 4.3 Å of its periodic image was dropped. PBEsol at 450 eV on a 2×2 k-mesh shifted off Γ began to relax 20 of their low structures, and went on with 5, of which 3 had the full settings. A potential also chose some of the relaxations' steps, but every structure here ends on DFT's own forces (at most 0.06 eV/Å, or 0.08 in the other relaxed methods).", "definitions": "A cluster is heaped if an atom sits on top of others, or stands over 1.2 Å above one and clearly further from the slab, so an upright one counts. Any other is called flat, and can be tilted, puckered or even three-dimensional. Either may be a saddle. One under which a bond of the slab has parted counts apart, as reacted. Reactions, alloying and defects weren't searched for. But for their difference, the energies are of the lower of flat and heaped, and a positive binding is a gain.", "known_errors": "This method missed our own marks against measurements. In r²SCAN+rVV10, dimers' binding on metals had a median error of 47% (0.09 eV; always guessing the measured median gives 34%), too strong in 6 of 14, with the right sign in 10 of 11 changes over 0.1 eV. Lone atoms' binding, nearly all on metals, had a median error of 26% (0.53 eV; always guessing the measured median gives 15%), too strong in 21 of 26, with the right sign in 48 of 62 changes over 0.1 eV. Whether the flat cluster of six is the lower gave the observed wetting in 50 of 59 pairs, and wrongly said 'wets' in 9 and 'does not wet' in 0, while guessing that metals alone are wetted gets 50. No nitride, silica or passivated face was among these. A search of twice the effort from another seed, on 25 random pairs of this sort, ended over 0.1 eV lower for 8 of 129 structures and as much higher for 1 (by at most 1.2 eV, or 11% of that one's binding against free atoms). It found 6 forms that the first hadn't, and missed 3. With a denser mesh (and a metal one layer thicker) or a wider sheet, the binding per atom of 12 clusters of four against free atoms moved by at most 0.09 eV (2%). Heaped less flat moved by at most 0.11 eV (10% of its mean size), but for one case whose new search missed the lowest heap, by 2.0 eV.", "doubts": ["Some of these results are doubtful; see the notes after them."], "energies_eV": {"heaped less flat, for the whole cluster (positive if flat is lower)": {"PBEsol": -7.24}, "binding per atom, against lone adatoms": {"PBEsol": 1.6, "r²SCAN+rVV10": 1.58, "RPBE": 1.87}, "binding of the last atom, against a lone adatom": {"PBEsol": 2.84, "r²SCAN+rVV10": 2.78}, "energy per atom over the bulk metal": {"PBEsol": 3.11, "r²SCAN+rVV10": 3.12, "RPBE": 2.9}, "binding per atom, against free atoms": {"PBEsol": 5.68, "r²SCAN+rVV10": 4.84, "RPBE": 4.15}, "binding against two clusters, of 4 and 2 atoms": {"PBEsol": 3.48, "r²SCAN+rVV10": 3.6, "RPBE": 3.49}, "binding against two clusters, of 3 and 3 atoms": {"PBEsol": 1.26, "r²SCAN+rVV10": 1.55, "RPBE": 2.16}}, "agreement_on_the_sign": {"binding per atom, against lone adatoms": "all 3 methods agree"}, "changes_of_form": ["In r²SCAN+rVV10 the flat cluster became heaped.", "In RPBE the flat cluster didn't converge."], "reacted_over_the_lowest_intact_in_PBEsol_eV": -2.36, "structures_in_PBEsol": {"surface_cell_ang": [[10.15, 0.0], [-5.07, 8.79]], "flat": {"shape": "planar", "raised_atoms": 0, "distances_between_neighbours_ang": [2.17, 2.17, 2.23, 2.35, 2.35, 2.44, 2.44, 2.87, 2.88], "each_atom's_nearest_in_the_slab_ang": ["H 2.74, H 2.84, H 3.01", "H 2.30", "H 2.69", "H 2.38", "H 2.26", "H 2.41"], "heights_over_the_clean_slab's_highest_atom_but_H_ang": [3.37, 3.15, 3.53, 3.23, 3.24, 3.26], "largest_move_of_a_slab_atom_but_H_ang": 0.03, "bader_charge_e": -0.13, "atoms'_Hirshfeld_moments_muB": [0.2, 0.3, 0.0, 0.3, 0.0, 0.0], "moment_of_the_cell_muB": 0.8, "work_function_eV": 4.5, "binding_within_the_cluster_lifted_off_and_frozen_eV": 25.51, "binding_of_that_frozen_cluster_to_the_slab_eV": 1.3, "distance_to_its_periodic_image_ang": 5.5, "atoms_from_its_middle_ang": ["Re -0.09 -1.49 0.07", "Re 2.29 -1.04 -0.15", "Re 0.05 0.72 0.24", "Re -2.41 -0.74 -0.06", "Re -2.18 1.42 -0.06", "Re 2.35 1.13 -0.04"], "nearest_slab_atoms_ang": ["H -1.70 1.54 -2.26", "H 3.22 -1.21 -2.25", "H -1.68 -1.27 -2.27", "H 3.19 1.54 -2.26", "H 0.76 0.17 -2.29", "H 0.75 -2.63 -2.27", "H -4.23 0.15 -2.27", "N -1.78 1.62 -3.31", "N 3.29 -1.30 -3.30", "H 0.74 2.99 -2.28", "N -1.77 -1.30 -3.32"]}, "heaped": {"shape": "three-dimensional", "raised_atoms": 3, "distances_between_neighbours_ang": [2.35, 2.35, 2.38, 2.38, 2.46, 2.46, 2.47, 2.47, 2.51, 2.51, 2.55, 2.57], "each_atom's_nearest_in_the_slab_ang": ["H 3.18, N 3.65", "H 3.18, N 3.65", "N 2.12, N 2.12, H 2.39, H 2.39", "H 2.15, N 2.17, N 2.18", "H 3.46", "H 2.15, N 2.17, N 2.18"], "heights_over_the_clean_slab's_highest_atom_but_H_ang": [3.57, 3.57, 1.51, 1.8, 3.92, 1.8], "largest_move_of_a_slab_atom_but_H_ang": 0.29, "bader_charge_e": 1.41, "atoms'_Hirshfeld_moments_muB": [0.5, 0.5, 0.0, 0.0, 0.1, 0.0], "moment_of_the_cell_muB": 1.2, "work_function_eV": 3.6, "binding_within_the_cluster_lifted_off_and_frozen_eV": 29.02, "binding_of_that_frozen_cluster_to_the_slab_eV": 5.03, "distance_to_its_periodic_image_ang": 7.4, "atoms_from_its_middle_ang": ["Re -0.72 1.30 0.87", "Re 1.49 0.02 0.87", "Re 0.64 1.11 -1.18", "Re 0.71 -1.33 -0.89", "Re -0.61 -1.05 1.22", "Re -1.51 -0.05 -0.89"], "nearest_slab_atoms_ang": ["N -0.36 2.30 -2.62", "N 2.17 0.84 -2.62", "H -0.99 -1.72 -2.15", "N -0.45 -0.79 -2.63", "N 1.99 -2.17 -2.45", "N -2.88 0.63 -2.45", "H 2.90 0.76 -1.88", "H -0.79 2.89 -1.89", "H -3.40 1.32 -1.87", "H 2.85 -2.28 -1.87", "H -2.95 -2.30 -1.68", "H -0.51 -3.70 -1.68", "Ta 1.30 2.26 -3.92", "H 2.16 3.74 -1.68", "Ta 1.30 -0.69 -3.90", "Ta -1.25 0.78 -3.90", "N -2.95 -2.20 -2.70", "N -0.43 -3.65 -2.70", "N 2.16 3.74 -2.70"]}, "reacted": {"shape": "three-dimensional", "distances_between_neighbours_ang": [2.38, 2.38, 2.41, 2.41, 2.47, 2.47, 2.47, 2.47, 2.49, 2.5, 2.5, 2.55], "each_atom's_nearest_in_the_slab_ang": ["N 2.13, H 2.32, H 2.33, N 2.35, N 2.40", "N 2.13, H 2.32, H 2.33, N 2.35, N 2.40", "H 2.05", "H 2.05", "H 1.87, N 2.13, N 2.32, N 2.32", "H 3.34"], "heights_over_the_clean_slab's_highest_atom_but_H_ang": [1.61, 1.61, 3.59, 3.59, 1.58, 3.64], "slab_bonds_parted": {"H–N": 1}, "largest_move_of_a_slab_atom_but_H_ang": 0.11, "bader_charge_e": 1.8, "atoms'_Hirshfeld_moments_muB": [0.0, 0.0, 0.5, 0.5, 0.0, 0.2], "moment_of_the_cell_muB": 1.1, "work_function_eV": 3.61, "distance_to_its_periodic_image_ang": 7.6, "atoms_from_its_middle_ang": ["Re -0.73 1.23 -1.00", "Re 1.43 -0.01 -0.99", "Re 0.77 -1.21 0.99", "Re -1.43 0.07 0.99", "Re -0.72 -1.24 -1.02", "Re 0.68 1.17 1.04"], "nearest_slab_atoms_ang": ["H -1.12 -1.94 0.66", "N 0.01 0.01 -2.59", "N -2.49 -1.46 -2.50", "H 2.65 1.87 -1.56", "H 0.31 3.23 -1.57", "N -0.01 -2.90 -2.50", "H 2.75 -1.84 -1.57", "H -2.97 1.47 -1.58", "N -2.51 1.49 -2.50", "H -2.99 -1.24 -1.62", "N 2.55 -1.43 -2.50", "H 0.43 -3.21 -1.62", "N 0.00 2.94 -2.51", "N 2.55 1.46 -2.51", "Ta -0.84 -1.46 -3.85", "Ta -0.84 1.50 -3.84", "Ta 1.73 0.02 -3.84"]}}, "lone_adatom": {"binding_against_the_free_atom_eV": {"PBEsol": 4.07, "r²SCAN+rVV10": 3.25, "RPBE": 2.28}, "in_PBEsol": {"each_atom's_nearest_in_the_slab_ang": ["N 1.94, N 1.94, N 1.94"], "heights_over_the_clean_slab's_highest_atom_but_H_ang": [0.67], "largest_move_of_a_slab_atom_but_H_ang": 0.38, "bader_charge_e": 0.58, "atoms'_Hirshfeld_moments_muB": [0.0], "moment_of_the_cell_muB": 0.0, "work_function_eV": 2.55}}, "free_atom's_unpaired_electrons": {"PBEsol": 5.0, "r²SCAN+rVV10": 5.0, "RPBE": 5.0}, "bulk_metal_cohesive_energy_eV": {"PBEsol": 8.79, "r²SCAN+rVV10": 7.96, "RPBE": 7.05}, "clean_slab_in_PBEsol": {"work_function_eV": 2.85}, "other_runs": "Those of the lone adatom, the clean slab and the other references are in this pair's record of two atoms, and each smaller cluster's in its own.", "notes_on_the_results": {"doubts": ["The flat cluster rests on top of the surface's caps, 1.6 Å higher than the foot of the heaped one, which reaches between them, so heaped less flat isn't a preference of shape. Starts at the lone adatom's depth left no lower intact flat one, though a flat one between them may have been missed.", "With 1, 2, 3, 4, 5 and 6 Re a reacted structure lies lower in PBEsol, so the intact ones that the energies use are only metastable.", "The program questioned the state or energy of the lone adatom in r²SCAN+rVV10 (unconfirmed_state), the flat cluster in r²SCAN+rVV10 (lower_energy_magnetic_state, reoriented_spins), the heaped cluster in r²SCAN+rVV10 (lower_energy_magnetic_state) and the clean slab in r²SCAN+rVV10 (lower_energy_magnetic_state).", "The clean slab is magnetic in r²SCAN+rVV10, which may be an artefact, and the energies there include whatever of that magnetism the metal quenches."]}, "run_times": ["relaxations with a learned potential, and not DFT, 4 runs (114 atoms): 2 to 50 s each on one shared H100.", "search for a cluster's structures on the learned potential PET-MAD-S v1.6.0 (114 atoms): 816 s on 8 vCPUs (Intel Xeon).", "search for a cluster's structures on the learned potential PET-OMat-S v1.0.0 (114 atoms): 574 s on 8 vCPUs (Intel Xeon).", "PBEsol points of a first look at a cluster (first steps chosen on PET-MAD-S v1.6.0, corrected to them), in the DFT code, 6 runs (114 atoms): 22 to 27 s each on one H100.", "PBEsol points of a first look at a cluster (first steps chosen on PET-OMat-S v1.0.0, corrected to them), in the DFT code, 7 runs (114 atoms): 20 to 58 s each on one H100.", "PBEsol points of a first look at a cluster, in the DFT code, 7 runs (114 atoms): 15 to 26 s each on one H100.", "PBEsol points that relax a cluster (first steps chosen on PET-OMat-S v1.0.0, corrected to them), in the DFT code, 2 runs (114 atoms): 42 to 44 s each on one H100.", "PBEsol points that relax a cluster (first steps chosen on PET-MAD-S v1.6.0, corrected to them), in the DFT code, 2 runs (114 atoms): 35 to 44 s each on one H100.", "PBEsol points that relax a cluster, with the search for lower states (first steps chosen on PET-MAD-S v1.6.0, corrected to them), in the DFT code (114 atoms): 73 s on one H100.", "PBEsol points that relax a cluster, with the search for lower states, in the DFT code (114 atoms): 60 s on one H100.", "PBEsol points that relax a cluster, with the search for lower states (first steps chosen on PET-OMat-S v1.0.0, corrected to them), in the DFT code (114 atoms): 70 s on one H100.", "search for a cluster's structures at the lone adatom's depth, on the learned potential PET-MAD-S v1.6.0, 2 runs (114 atoms): 429 to 486 s each on 16 vCPUs (AMD EPYC).", "search for a cluster's structures at the lone adatom's depth, on the learned potential PET-OMat-S v1.0.0, 2 runs (114 atoms): 174 to 249 s each on 16 vCPUs (AMD EPYC).", "r²SCAN+rVV10 points that relax a cluster, with the search for lower states (first steps chosen on PET-MAD-S v1.6.0, corrected to them), in the DFT code (114 atoms): 333 s on one H100.", "RPBE points that relax a cluster, with the search for lower states (first steps chosen on PET-MAD-S v1.6.0, corrected to them), in the DFT code (114 atoms): 227 s on one H100.", "RPBE points that relax a cluster, with the search for lower states, in the DFT code, 3 runs (114 atoms): 65 to 216 s each on one H100.", "PBEsol single points of a cluster lifted off its slab, with the search for lower states, in the DFT code, 2 runs (6 atoms): 12 s each on one H100.", "r²SCAN+rVV10 points that relax a cluster, with the search for lower states, in the DFT code (114 atoms): 230 s on one H100."]}